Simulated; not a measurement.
{"material": "Fm-3m GeTe(110) on F-43m ZnTe(110)", "family": "junctions of semiconductors and insulators", "design": {"substrate": "ZnTe", "film": "GeTe Fm-3m", "fit": 1}, "method": "One abrupt interface between two stoichiometric slabs in vacuum, at 0 K, with the film strained to the substrate. Indices are on the axes of each space group's standard setting. Each crystal was relaxed beforehand in r²SCAN+rVV10 in VASP. The learned potential PET-MAD ranked its faces and endings, and with D3 chose the arrangement, and but for magnetic metals and some other magnets set the film's thinning and inner displacements and each slab's far face, which DFT holds as they are. r²SCAN+rVV10 in our DFT code (PAW, 480 eV, dipole correction) relaxed up to 6 Å on each side of the interface, and the same atoms of each slab alone, for up to three pairs of endings. The values are those of the pair with the highest work of separation less the cost of its two cuts, which is the potential's less what the bare slabs gain in DFT. Band edges are those of the unstrained bulk crystals in HSE06, plus any spin–orbit shift from r²SCAN in VASP, lined up by the atoms' potentials in each slab's middle, and followed to the interface along any field there.", "check_against_measurements": {"summary": "The valence offsets were compared with published measurements on 103 pairs, whatever face was measured, and the conduction offsets on 40, many of them derived from measured gaps. They were 0.91 and 0.93 eV off (root mean square). Half of the valence offsets were within 0.38 eV, but 19 missed by over 1 eV, and the worst by 3.9 eV. Sorted afterwards, those with a face that is said to be made neutral by a partly filled plane, or with a warning of a field, did no better than predicting no change, and those with a gap of over 6 eV were about 1.2 eV off. The work and the dipole are unchecked. About a fifth of the library was added after this comparison: most of its magnets, ordered alloys and semimetals, every crystal of over 24 atoms, and those with Pr, Nd or a noble gas.", "properties": {"valence offset": {"bar": "missed, with a mean error in a change of 0.92 eV, against a bar of 0.35 and 1.76 for predicting no change", "least_change_taken_as_resolved": "0.95 eV"}, "conduction offset": {"bar": "missed, with a mean error in a change of 0.70 eV, against a bar of 0.35 and 1.42 for predicting no change", "least_change_taken_as_resolved": "0.95 eV"}}}, "known_limit": "Our DFT code often warns that a k-mesh, which is shifted off Γ, lacks the crystal's symmetry. For 107 bulk crystals with that warning, the HSE06 gaps were within 0.1 eV of VASP's. Its effect on the slabs is untested.", "warnings": ["Spin–orbit coupling may close or invert GeTe's gap, which these edges don't allow for, so they may be out by a few tenths of an eV.", "Nothing tests how far the two crystals would react in time, or whether this interface could be grown. Other faces, endings or oxygen contents can give very different values."], "substrate": {"formula": "ZnTe", "space_group": "F-43m", "lattice_lengths_A": [6.085, 6.085, 6.085], "face": "(110)", "cells_in_the_ending": 1, "outer_planes_before_relaxing": "ZnTe, ZnTe at 2.2 Å", "on_the_relaxed_bare_face": "each element's outermost atom lies at a depth of 0.0 Å for Te and 0.7 Å for Zn", "hse06_gap_eV": 2.03, "r2scan_rvv10_gap_without_spin_orbit_coupling_eV": 1.83, "spin_orbit_coupling_included": true, "bare_ionisation_energy_eV": 5.37, "bare_electron_affinity_eV": 3.34}, "film": {"formula": "GeTe", "space_group": "Fm-3m", "lattice_lengths_A": [5.945, 5.945, 5.945], "face": "(110)", "cells_in_the_ending": 1, "outer_planes_before_relaxing": "GeTe, GeTe at 2.1 Å", "on_the_relaxed_bare_face": "each element's outermost atom lies at a depth of 0.0 Å for Te and 0.2 Å for Ge", "note": "The lattice lengths are the unstrained crystal's, and the bare levels the strained film's.", "hse06_gap_eV": 0.28, "r2scan_rvv10_gap_without_spin_orbit_coupling_eV": 0.12, "spin_orbit_coupling_included": true, "bare_ionisation_energy_eV": 4.61, "bare_electron_affinity_eV": 4.33}, "fit": "1 cell of GeTe(110) on 1 of ZnTe(110), with [1-10] along [1-10], in 26.2 Å² and 40 atoms; the film is strained by +2.4% and +2.4% in the plane and −1.2% along its normal", "values": {"valence_offset_eV": 0.6, "conduction_offset_eV": -1.15, "work_of_separation_J_per_m2": 0.61, "shortest_distance_across_A": 2.73, "interface_dipole_eV": -0.16, "alignment": "straddling (type I), with the lower conduction edge in GeTe and the higher valence edge in GeTe"}, "standard_errors": {}, "definitions": {"valence_offset_eV": "The film's valence edge less the substrate's.", "conduction_offset_eV": "The film's conduction edge less the substrate's.", "work_of_separation_J_per_m2": "The energy to part the interface into two relaxed slabs, with the film still strained.", "shortest_distance_across_A": "The shortest distance between an atom of the substrate and one of the film.", "interface_dipole_eV": "How far joining raises the film's levels against the substrate's, from where a common vacuum level puts them."}, "search": ["the learned potential PET-MAD, with D3's dispersion, relaxed 32 placings, and has a work of separation of 0.64 J/m² for this one", "ZnTe ends, before relaxing and in one cell of its face, in ZnTe, ZnTe at 2.2 Å", "GeTe ends, before relaxing and in one cell of its face, in GeTe, GeTe at 2.1 Å"], "other_endings": [], "bonding": "shortest distance across 2.73 Å (Te–Zn, the film's atom first); contacts within 1.17 times their covalent radii and 0.7 Å of both atoms' shortest: Te–Zn 3.8 per nm² at 2.73 Å", "structure": {"cell_A": [[4.303, 0.0, 0.0], [0.0, 6.085, 0.0], [0.0, 0.0, 53.76]], "symbols": "Zn Te Zn Te Zn Te Zn Te Zn Te Zn Te Zn Te Zn Te Zn Te Ge Te Ge Te Ge Te Ge Te Ge Te Ge Te Ge Te Ge Te Ge Te Ge Te Ge Te", "substrate_atoms": 18, "positions_from_the_learned_potential_A": [[4.3, 5.62, 7.29], [2.15, 4.4, 6.56], [2.15, 3.06, 8.83], [4.3, 1.53, 8.93], [0.0, 6.07, 11.08], [2.15, 4.55, 11.03], [2.15, 3.04, 13.2], [0.0, 1.52, 13.2], [0.0, 0.0, 15.35], [2.15, 4.56, 15.35], [2.15, 3.04, 17.5], [0.0, 1.52, 17.5], [4.3, 6.08, 19.64], [2.15, 4.57, 19.65], [2.15, 3.05, 21.81], [0.0, 1.54, 21.77], [4.26, 6.04, 23.84], [2.12, 4.48, 24.0], [4.16, 4.3, 46.95], [4.15, 0.94, 47.2], [2.0, 1.15, 45.35], [2.01, 4.01, 45.16], [4.16, 4.34, 42.8], [4.15, 0.97, 42.87], [2.0, 1.05, 40.86], [2.0, 4.09, 40.86], [4.15, 4.09, 38.78], [4.15, 1.05, 38.78], [2.0, 1.05, 36.7], [2.0, 4.09, 36.7], [4.15, 4.09, 34.63], [4.15, 1.05, 34.63], [2.0, 1.05, 32.55], [2.0, 4.09, 32.55], [4.06, 3.89, 30.53], [4.16, 1.14, 30.49], [2.02, 0.92, 28.2], [2.03, 4.19, 28.33], [4.07, 3.93, 26.38], [4.17, 1.19, 26.26]], "relaxed_positions_A": [[4.3, 5.62, 7.29], [2.15, 4.4, 6.56], [2.15, 3.06, 8.83], [4.3, 1.53, 8.93], [0.0, 6.07, 11.08], [2.15, 4.55, 11.03], [2.15, 3.04, 13.2], [0.0, 1.52, 13.2], [0.0, 0.0, 15.35], [2.15, 4.56, 15.35], [2.15, 3.04, 17.5], [0.0, 1.52, 17.5], [4.29, 6.08, 19.65], [2.14, 4.57, 19.66], [2.14, 3.06, 21.83], [-0.01, 1.55, 21.78], [4.25, 6.04, 23.84], [2.1, 4.49, 24.03], [4.16, 4.34, 46.89], [4.16, 0.98, 47.14], [2.01, 1.19, 45.29], [2.01, 4.04, 45.1], [4.16, 4.38, 42.74], [4.16, 1.01, 42.81], [2.01, 1.08, 40.8], [2.01, 4.13, 40.8], [4.16, 4.13, 38.72], [4.16, 1.08, 38.72], [2.01, 1.08, 36.65], [2.01, 4.13, 36.65], [4.16, 4.13, 34.57], [4.16, 1.08, 34.57], [2.01, 1.08, 32.49], [2.01, 4.13, 32.49], [4.1, 3.88, 30.51], [4.17, 1.13, 30.43], [2.01, 0.9, 28.22], [2.02, 4.15, 28.31], [4.1, 3.92, 26.41], [4.17, 1.16, 26.28]], "largest_force_eV_per_A": 0.038}, "run_times": ["structure search with the learned potential PET-MAD and D3 (40 atoms): 97 s on 16 vCPUs (AMD EPYC).", "r²SCAN+rVV10 potentials and edges of a bulk crystal in our DFT code, 2 runs (2 atoms): 3 to 4 s each on 16 vCPUs (AMD EPYC).", "HSE06 band edges of a bulk crystal in our DFT code, 2 runs (2 atoms): 5 to 26 s each on 16 vCPUs (AMD EPYC, Intel Xeon).", "r²SCAN+rVV10 relaxation of a slab in our DFT code, 3 runs (18 to 40 atoms): 13 to 82 s each on 16 vCPUs (AMD EPYC).", "r²SCAN+rVV10 single point of a slab in our DFT code, 3 runs (18 to 40 atoms): 15 to 44 s each on 16 vCPUs (AMD EPYC, Intel Xeon)."]}